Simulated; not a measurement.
{"series": "Diffusion of Ge in place of Ni, with one Ni vacancy, along grain boundaries of NiSi (MnP type)", "what_changes": "the boundary", "about": "These values are gathered from the members' own records, and the series may have further members that aren't given here. A pair of members is compared in the methods that have both. The methods disagree on it if two put it in opposite orders, each by more than any stated margin, and it's otherwise too close to tell if one is within that margin. Signs are counted likewise. A percentage is null where the mean size is within the margin. Agreement between methods doesn't show that they're right.", "quantities": [{"quantity": "migration barrier in the easiest direction, in eV", "methods_and_checks": ["r²SCAN forms and saddles in the DFT code, from a learned potential's search, with the other methods as single points on those structures, scaled to their own lattices. They're at 0 K, with one defect in a small periodic cell. Each migration barrier counts from the lowest state in its own cell, so a boundary that binds the mover can have a higher one than the crystal and still carry more. A migration barrier leaves out the cost of forming the defect. Antisites weren't sought beside a guest, while one of the host's own defects stands for any small group that was found with that atom less or more. Too few measurements could be compared to pass or fail our migration barriers in conducting compounds. The mean error of r²SCAN was 1.56 eV for 3 loosely measured activation energies of guests in films of TiN (205% of their size, with all of ours too high). Such measurements disagree widely, and a film may have open gaps between its grains."], "members": [{"member": "(011) twin boundary", "note": "At the boundary its lowest form is Ge on Si, Si on Ni and an empty site of Ni, which in r²SCAN is 0.36 eV under the lowest listed one with no antisite. In the perfect crystal its lowest form is Ge on Si, Si on Ni and an empty site of Ni, which in r²SCAN is 0.37 eV under the lowest listed one with no antisite. For Ge in place of Ni, with one Ni vacancy, at the boundary: its lowest form has an atom on another element's site, and might come apart. Such forms weren't sought systematically, so other cells may have one that was missed. In r²SCAN, at the relaxations' settings, it lies 0.23 eV under the lowest relaxed form with none, from which its barriers would be that much lower. Its routes don't pass that form, so its barriers assume equilibrium between the forms, and leaving it may take more. For Ge in place of Ni, with one Ni vacancy, at the boundary: its route along [100] passes a form with an atom on another element's site, and such routes weren't sought systematically.", "r²SCAN": 1.98, "PBEsol": 2.16, "RPBE": 2.0}, {"member": "(101) twin boundary", "note": "In the perfect crystal its lowest form is Ge on Si, Si on Ni and an empty site of Ni, which in r²SCAN is 0.37 eV under the lowest listed one with no antisite. At the boundary a lone Ni vacancy's lowest route passes through antisites in r²SCAN. Those weren't sought systematically beside the guest, so the guest's barrier may be too high, and its values don't compare with that vacancy's.", "r²SCAN": 1.77, "PBEsol": 1.8, "RPBE": 1.61}, {"member": "(110) twin boundary", "note": "At the boundary its lowest form is Ge on Si, Si on Ni and an empty site of Ni, which in r²SCAN is 0.57 eV under the lowest listed one with no antisite. In the perfect crystal its lowest form is Ge on Si, Si on Ni and an empty site of Ni, which in r²SCAN is 0.37 eV under the lowest listed one with no antisite. For Ge in place of Ni, with one Ni vacancy, at the boundary: its lowest form has an atom on another element's site, and might come apart. Such forms weren't sought systematically, so other cells may have one that was missed. In r²SCAN, at the relaxations' settings, it lies 0.32 eV under the lowest relaxed form with none, from which its barriers would be that much lower. The relaxed hops of its routes don't pass that form, so its barriers assume equilibrium between the forms, and leaving it may take more. For Ge in place of Ni, with one Ni vacancy, at the boundary: its route along [001] passes a form with an atom on another element's site, and such routes weren't sought systematically.", "r²SCAN": 2.06, "PBEsol": 2.14, "RPBE": 1.88}], "agreement": {"margin": 0.05, "all methods": {"on_each_member's_sign": {"agree": 3, "disagree": 0}, "on_each_pair's_order": {"agree": 2, "disagree": 1}}, "PBEsol against r²SCAN": {"on_each_member's_sign": {"agree": 3, "disagree": 0}, "on_each_pair's_order": {"agree": 2, "disagree": 0, "too_close_to_tell": 1}, "mean_difference": 0.0967, "mean_absolute_difference_as_percent_of_the_mean_size": 5.0, "mean_absolute_difference_in_changes_between_members_as_percent_of_their_mean_size": 51.7}, "RPBE against r²SCAN": {"on_each_member's_sign": {"agree": 3, "disagree": 0}, "on_each_pair's_order": {"agree": 2, "disagree": 1}, "mean_difference": -0.107, "mean_absolute_difference_as_percent_of_the_mean_size": 6.2, "mean_absolute_difference_in_changes_between_members_as_percent_of_their_mean_size": 69.0}}}, {"quantity": "segregation energy of the lowest state, in eV (negative where it's bound)", "methods_and_checks": ["r²SCAN forms and saddles in the DFT code, from a learned potential's search, with the other methods as single points on those structures, scaled to their own lattices. They're at 0 K, with one defect in a small periodic cell. Each migration barrier counts from the lowest state in its own cell, so a boundary that binds the mover can have a higher one than the crystal and still carry more. A migration barrier leaves out the cost of forming the defect. Antisites weren't sought beside a guest, while one of the host's own defects stands for any small group that was found with that atom less or more. Too few measurements could be compared to pass or fail our migration barriers in conducting compounds. The mean error of r²SCAN was 1.56 eV for 3 loosely measured activation energies of guests in films of TiN (205% of their size, with all of ours too high). Such measurements disagree widely, and a film may have open gaps between its grains. "], "members": [{"member": "(011) twin boundary", "note": "At the boundary its lowest form is Ge on Si, Si on Ni and an empty site of Ni, which in r²SCAN is 0.36 eV under the lowest listed one with no antisite. In the perfect crystal its lowest form is Ge on Si, Si on Ni and an empty site of Ni, which in r²SCAN is 0.37 eV under the lowest listed one with no antisite. For Ge in place of Ni, with one Ni vacancy, at the boundary: its lowest form has an atom on another element's site, and might come apart. Such forms weren't sought systematically, so other cells may have one that was missed. In r²SCAN, at the relaxations' settings, it lies 0.23 eV under the lowest relaxed form with none, from which its barriers would be that much lower. Its routes don't pass that form, so its barriers assume equilibrium between the forms, and leaving it may take more. For Ge in place of Ni, with one Ni vacancy, at the boundary: its route along [100] passes a form with an atom on another element's site, and such routes weren't sought systematically. For Ge in place of Ni, with one Ni vacancy, in the perfect crystal: its lowest form has an atom on another element's site, and might come apart. Such forms weren't sought systematically, so other cells may have one that was missed. In r²SCAN, at the relaxations' settings, it lies 0.34 eV under the lowest relaxed form with none, from which its barriers would be that much lower. Its routes don't pass that form, so its barriers assume equilibrium between the forms, and leaving it may take more.", "r²SCAN": -0.64, "PBEsol": -0.52, "RPBE": -0.55}, {"member": "(101) twin boundary", "note": "In the perfect crystal its lowest form is Ge on Si, Si on Ni and an empty site of Ni, which in r²SCAN is 0.37 eV under the lowest listed one with no antisite. For Ge in place of Ni, with one Ni vacancy, in the perfect crystal: its lowest form has an atom on another element's site, and might come apart. Such forms weren't sought systematically, so other cells may have one that was missed. In r²SCAN, at the relaxations' settings, it lies 0.34 eV under the lowest relaxed form with none, from which its barriers would be that much lower. Its routes don't pass that form, so its barriers assume equilibrium between the forms, and leaving it may take more. At the boundary a lone Ni vacancy's lowest route passes through antisites in r²SCAN. Those weren't sought systematically beside the guest, so the guest's barrier may be too high, and its values don't compare with that vacancy's.", "r²SCAN": -2.41, "PBEsol": -2.22, "RPBE": -2.04}, {"member": "(110) twin boundary", "note": "At the boundary its lowest form is Ge on Si, Si on Ni and an empty site of Ni, which in r²SCAN is 0.57 eV under the lowest listed one with no antisite. In the perfect crystal its lowest form is Ge on Si, Si on Ni and an empty site of Ni, which in r²SCAN is 0.37 eV under the lowest listed one with no antisite. For Ge in place of Ni, with one Ni vacancy, at the boundary: its lowest form has an atom on another element's site, and might come apart. Such forms weren't sought systematically, so other cells may have one that was missed. In r²SCAN, at the relaxations' settings, it lies 0.32 eV under the lowest relaxed form with none, from which its barriers would be that much lower. The relaxed hops of its routes don't pass that form, so its barriers assume equilibrium between the forms, and leaving it may take more. For Ge in place of Ni, with one Ni vacancy, at the boundary: its route along [001] passes a form with an atom on another element's site, and such routes weren't sought systematically. For Ge in place of Ni, with one Ni vacancy, in the perfect crystal: its lowest form has an atom on another element's site, and might come apart. Such forms weren't sought systematically, so other cells may have one that was missed. In r²SCAN, at the relaxations' settings, it lies 0.34 eV under the lowest relaxed form with none, from which its barriers would be that much lower. Its routes don't pass that form, so its barriers assume equilibrium between the forms, and leaving it may take more.", "r²SCAN": -0.9, "PBEsol": -0.89, "RPBE": -0.83}], "agreement": {"margin": 0.05, "all methods": {"on_each_member's_sign": {"agree": 3, "disagree": 0}, "on_each_pair's_order": {"agree": 3, "disagree": 0}}, "PBEsol against r²SCAN": {"on_each_member's_sign": {"agree": 3, "disagree": 0}, "on_each_pair's_order": {"agree": 3, "disagree": 0}, "mean_difference": 0.107, "mean_absolute_difference_as_percent_of_the_mean_size": 8.1, "mean_absolute_difference_in_changes_between_members_as_percent_of_their_mean_size": 10.2}, "RPBE against r²SCAN": {"on_each_member's_sign": {"agree": 3, "disagree": 0}, "on_each_pair's_order": {"agree": 3, "disagree": 0}, "mean_difference": 0.177, "mean_absolute_difference_as_percent_of_the_mean_size": 13.4, "mean_absolute_difference_in_changes_between_members_as_percent_of_their_mean_size": 16.9}}}, {"quantity": "migration barrier in the easiest direction less the perfect crystal's, in eV", "methods_and_checks": ["r²SCAN forms and saddles in the DFT code, from a learned potential's search, with the other methods as single points on those structures, scaled to their own lattices. They're at 0 K, with one defect in a small periodic cell. Each migration barrier counts from the lowest state in its own cell, so a boundary that binds the mover can have a higher one than the crystal and still carry more. A migration barrier leaves out the cost of forming the defect. Antisites weren't sought beside a guest, while one of the host's own defects stands for any small group that was found with that atom less or more. Too few measurements could be compared to pass or fail our migration barriers in conducting compounds. The mean error of r²SCAN was 1.56 eV for 3 loosely measured activation energies of guests in films of TiN (205% of their size, with all of ours too high). Such measurements disagree widely, and a film may have open gaps between its grains."], "members": [{"member": "(011) twin boundary", "note": "At the boundary its lowest form is Ge on Si, Si on Ni and an empty site of Ni, which in r²SCAN is 0.36 eV under the lowest listed one with no antisite. In the perfect crystal its lowest form is Ge on Si, Si on Ni and an empty site of Ni, which in r²SCAN is 0.37 eV under the lowest listed one with no antisite. For Ge in place of Ni, with one Ni vacancy, at the boundary: its lowest form has an atom on another element's site, and might come apart. Such forms weren't sought systematically, so other cells may have one that was missed. In r²SCAN, at the relaxations' settings, it lies 0.23 eV under the lowest relaxed form with none, from which its barriers would be that much lower. Its routes don't pass that form, so its barriers assume equilibrium between the forms, and leaving it may take more. For Ge in place of Ni, with one Ni vacancy, at the boundary: its route along [100] passes a form with an atom on another element's site, and such routes weren't sought systematically. For Ge in place of Ni, with one Ni vacancy, in the perfect crystal: its lowest form has an atom on another element's site, and might come apart. Such forms weren't sought systematically, so other cells may have one that was missed. In r²SCAN, at the relaxations' settings, it lies 0.34 eV under the lowest relaxed form with none, from which its barriers would be that much lower. Its routes don't pass that form, so its barriers assume equilibrium between the forms, and leaving it may take more.", "r²SCAN": -0.35, "PBEsol": -0.17, "RPBE": -0.09}, {"member": "(101) twin boundary", "note": "In the perfect crystal its lowest form is Ge on Si, Si on Ni and an empty site of Ni, which in r²SCAN is 0.37 eV under the lowest listed one with no antisite. For Ge in place of Ni, with one Ni vacancy, in the perfect crystal: its lowest form has an atom on another element's site, and might come apart. Such forms weren't sought systematically, so other cells may have one that was missed. In r²SCAN, at the relaxations' settings, it lies 0.34 eV under the lowest relaxed form with none, from which its barriers would be that much lower. Its routes don't pass that form, so its barriers assume equilibrium between the forms, and leaving it may take more. At the boundary a lone Ni vacancy's lowest route passes through antisites in r²SCAN. Those weren't sought systematically beside the guest, so the guest's barrier may be too high, and its values don't compare with that vacancy's.", "r²SCAN": -0.56, "PBEsol": -0.52, "RPBE": -0.48}, {"member": "(110) twin boundary", "note": "At the boundary its lowest form is Ge on Si, Si on Ni and an empty site of Ni, which in r²SCAN is 0.57 eV under the lowest listed one with no antisite. In the perfect crystal its lowest form is Ge on Si, Si on Ni and an empty site of Ni, which in r²SCAN is 0.37 eV under the lowest listed one with no antisite. For Ge in place of Ni, with one Ni vacancy, at the boundary: its lowest form has an atom on another element's site, and might come apart. Such forms weren't sought systematically, so other cells may have one that was missed. In r²SCAN, at the relaxations' settings, it lies 0.32 eV under the lowest relaxed form with none, from which its barriers would be that much lower. The relaxed hops of its routes don't pass that form, so its barriers assume equilibrium between the forms, and leaving it may take more. For Ge in place of Ni, with one Ni vacancy, at the boundary: its route along [001] passes a form with an atom on another element's site, and such routes weren't sought systematically. For Ge in place of Ni, with one Ni vacancy, in the perfect crystal: its lowest form has an atom on another element's site, and might come apart. Such forms weren't sought systematically, so other cells may have one that was missed. In r²SCAN, at the relaxations' settings, it lies 0.34 eV under the lowest relaxed form with none, from which its barriers would be that much lower. Its routes don't pass that form, so its barriers assume equilibrium between the forms, and leaving it may take more.", "r²SCAN": -0.27, "PBEsol": -0.18, "RPBE": -0.22}], "agreement": {"margin": 0.05, "all methods": {"on_each_member's_sign": {"agree": 3, "disagree": 0}, "on_each_pair's_order": {"agree": 2, "disagree": 1}}, "PBEsol against r²SCAN": {"on_each_member's_sign": {"agree": 3, "disagree": 0}, "on_each_pair's_order": {"agree": 2, "disagree": 0, "too_close_to_tell": 1}, "mean_difference": 0.103, "mean_absolute_difference_as_percent_of_the_mean_size": 26.3, "mean_absolute_difference_in_changes_between_members_as_percent_of_their_mean_size": 48.3}, "RPBE against r²SCAN": {"on_each_member's_sign": {"agree": 3, "disagree": 0}, "on_each_pair's_order": {"agree": 2, "disagree": 1}, "mean_difference": 0.13, "mean_absolute_difference_as_percent_of_the_mean_size": 33.1, "mean_absolute_difference_in_changes_between_members_as_percent_of_their_mean_size": 72.4}}}, {"quantity": "activation energy of that mover's dilute flux in the easiest direction less the perfect crystal's, in eV (with the segregation energy counted)", "methods_and_checks": ["r²SCAN forms and saddles in the DFT code, from a learned potential's search, with the other methods as single points on those structures, scaled to their own lattices. They're at 0 K, with one defect in a small periodic cell. Each migration barrier counts from the lowest state in its own cell, so a boundary that binds the mover can have a higher one than the crystal and still carry more. A migration barrier leaves out the cost of forming the defect. Antisites weren't sought beside a guest, while one of the host's own defects stands for any small group that was found with that atom less or more. Too few measurements could be compared to pass or fail our migration barriers in conducting compounds. The mean error of r²SCAN was 1.56 eV for 3 loosely measured activation energies of guests in films of TiN (205% of their size, with all of ours too high). Such measurements disagree widely, and a film may have open gaps between its grains. "], "members": [{"member": "(011) twin boundary", "note": "At the boundary its lowest form is Ge on Si, Si on Ni and an empty site of Ni, which in r²SCAN is 0.36 eV under the lowest listed one with no antisite. In the perfect crystal its lowest form is Ge on Si, Si on Ni and an empty site of Ni, which in r²SCAN is 0.37 eV under the lowest listed one with no antisite. For Ge in place of Ni, with one Ni vacancy, at the boundary: its lowest form has an atom on another element's site, and might come apart. Such forms weren't sought systematically, so other cells may have one that was missed. In r²SCAN, at the relaxations' settings, it lies 0.23 eV under the lowest relaxed form with none, from which its barriers would be that much lower. Its routes don't pass that form, so its barriers assume equilibrium between the forms, and leaving it may take more. For Ge in place of Ni, with one Ni vacancy, at the boundary: its route along [100] passes a form with an atom on another element's site, and such routes weren't sought systematically. For Ge in place of Ni, with one Ni vacancy, in the perfect crystal: its lowest form has an atom on another element's site, and might come apart. Such forms weren't sought systematically, so other cells may have one that was missed. In r²SCAN, at the relaxations' settings, it lies 0.34 eV under the lowest relaxed form with none, from which its barriers would be that much lower. Its routes don't pass that form, so its barriers assume equilibrium between the forms, and leaving it may take more.", "r²SCAN": -0.99, "PBEsol": -0.69, "RPBE": -0.65}, {"member": "(101) twin boundary", "note": "In the perfect crystal its lowest form is Ge on Si, Si on Ni and an empty site of Ni, which in r²SCAN is 0.37 eV under the lowest listed one with no antisite. For Ge in place of Ni, with one Ni vacancy, in the perfect crystal: its lowest form has an atom on another element's site, and might come apart. Such forms weren't sought systematically, so other cells may have one that was missed. In r²SCAN, at the relaxations' settings, it lies 0.34 eV under the lowest relaxed form with none, from which its barriers would be that much lower. Its routes don't pass that form, so its barriers assume equilibrium between the forms, and leaving it may take more. At the boundary a lone Ni vacancy's lowest route passes through antisites in r²SCAN. Those weren't sought systematically beside the guest, so the guest's barrier may be too high, and its values don't compare with that vacancy's.", "r²SCAN": -2.98, "PBEsol": -2.74, "RPBE": -2.53}, {"member": "(110) twin boundary", "note": "At the boundary its lowest form is Ge on Si, Si on Ni and an empty site of Ni, which in r²SCAN is 0.57 eV under the lowest listed one with no antisite. In the perfect crystal its lowest form is Ge on Si, Si on Ni and an empty site of Ni, which in r²SCAN is 0.37 eV under the lowest listed one with no antisite. For Ge in place of Ni, with one Ni vacancy, at the boundary: its lowest form has an atom on another element's site, and might come apart. Such forms weren't sought systematically, so other cells may have one that was missed. In r²SCAN, at the relaxations' settings, it lies 0.32 eV under the lowest relaxed form with none, from which its barriers would be that much lower. The relaxed hops of its routes don't pass that form, so its barriers assume equilibrium between the forms, and leaving it may take more. For Ge in place of Ni, with one Ni vacancy, at the boundary: its route along [001] passes a form with an atom on another element's site, and such routes weren't sought systematically. For Ge in place of Ni, with one Ni vacancy, in the perfect crystal: its lowest form has an atom on another element's site, and might come apart. Such forms weren't sought systematically, so other cells may have one that was missed. In r²SCAN, at the relaxations' settings, it lies 0.34 eV under the lowest relaxed form with none, from which its barriers would be that much lower. Its routes don't pass that form, so its barriers assume equilibrium between the forms, and leaving it may take more.", "r²SCAN": -1.17, "PBEsol": -1.07, "RPBE": -1.05}], "agreement": {"margin": 0.05, "all methods": {"on_each_member's_sign": {"agree": 3, "disagree": 0}, "on_each_pair's_order": {"agree": 3, "disagree": 0}}, "PBEsol against r²SCAN": {"on_each_member's_sign": {"agree": 3, "disagree": 0}, "on_each_pair's_order": {"agree": 3, "disagree": 0}, "mean_difference": 0.213, "mean_absolute_difference_as_percent_of_the_mean_size": 12.5, "mean_absolute_difference_in_changes_between_members_as_percent_of_their_mean_size": 10.1}, "RPBE against r²SCAN": {"on_each_member's_sign": {"agree": 3, "disagree": 0}, "on_each_pair's_order": {"agree": 3, "disagree": 0}, "mean_difference": 0.303, "mean_absolute_difference_as_percent_of_the_mean_size": 17.7, "mean_absolute_difference_in_changes_between_members_as_percent_of_their_mean_size": 16.6}}}]}